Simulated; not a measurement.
{"material": "Fm-3m LaBi(100) on I-4 Cu₂ZnSnS₄(100)", "family": "metals on semiconductors and insulators", "design": {"substrate": "Cu2ZnSnS4", "film": "LaBi", "fit": 1}, "method": "One abrupt interface between two stoichiometric slabs in vacuum, at 0 K, with the film strained to the substrate. Indices are on the axes of each space group's standard setting. Each crystal was relaxed beforehand in r²SCAN+rVV10 in VASP. The learned potential PET-MAD ranked its faces and endings, and with D3 chose the arrangement, and but for magnetic metals and some other magnets set the film's thinning and inner displacements and each slab's far face, which DFT holds as they are. r²SCAN+rVV10 in our DFT code (PAW, 480 eV, dipole correction) relaxed up to 6 Å on each side of the interface, and the same atoms of each slab alone, for up to three pairs of endings. The values are those of the pair with the highest work of separation less the cost of its two cuts, which is the potential's less what the bare slabs gain in DFT. Band edges are those of the unstrained bulk crystals in HSE06, plus any spin–orbit shift from r²SCAN in VASP, lined up by the atoms' potentials in each slab's middle, and followed to the interface along any field there.", "check_against_measurements": {"summary": "The barriers were compared with published measurements on 249 pairs, whatever face was measured and with a pair's two barriers related by its measured gap, and were 0.45 eV off for electrons and 0.53 for holes (root mean square), with the largest misses on wide gaps. Their differences between two substrates under one metal beat predicting none, though for electrons only narrowly without the gaps of over 5 eV, but those between two metals on one substrate didn't: they were 0.44 eV off against 0.38, though 70% of those measured at 0.2 eV or more had the right sign. The works were compared with those of 62 pairs, mostly from liquid drops on ceramics or glass and then raised by 28% (the median by which the solid metals' calculated surface energies exceed their liquids' measured surface tensions), and were 0.76 J/m² too high on average, most of all on nitrides, SiC and diamond, and their differences were worse than predicting none (1.04 against 0.54 J/m²). The dipole is unchecked. Where two metals' barriers were calculated to differ by 0.65 eV or more, the measured difference was typically a third of that, so a ranking of metals is the calculation's, and may not hold in real contacts. The 25 electron barriers that were calculated at 0.6 eV or less, with 1.5 eV or more for holes, were 0.5 eV too low on average. About a fifth of the library was added after this comparison: most of its magnets, ordered alloys and semimetals, every crystal of over 24 atoms, and those with Pr, Nd or a noble gas. Eleven electron barriers with those metals, seven of them Cr's, were then 0.77 eV off, or 0.43 without Cr on BN, which was 2.2 eV too low. Three more were stopped unfinished.", "properties": {"electron barrier": {"bar": "missed, with an error in a change of substrate of 0.63 eV, against a bar of 0.40 and 1.31 for predicting no change", "least_change_taken_as_resolved": "0.65 eV"}, "hole barrier": {"bar": "missed, with an error in a change of substrate of 0.80 eV, against a bar of 0.40 and 1.71 for predicting no change", "least_change_taken_as_resolved": "0.8 eV"}}, "failed": {"a barrier's change between two metals on one substrate": "an error of 0.44 eV, against a bar of 0.40 and 0.38 for predicting no change", "work of separation": "an error in a change of 1.04 J/m², against a bar of 0.45 and 0.54 for predicting no change"}}, "warnings": ["Nothing tests how far the two crystals would react in time, or whether this interface could be grown. Other faces, endings or oxygen contents can give very different values."], "caution": "Some of these results are doubtful; see the notes after them.", "substrate": {"formula": "Cu2ZnSnS4", "space_group": "I-4", "lattice_lengths_A": [5.396, 5.396, 10.769], "face": "(100)", "cells_in_the_ending": 1, "outer_planes_before_relaxing": "S₂, Cu₂ZnSn at 1.4 Å, S₄ at 2.8 Å (the cut goes through a plane of S₄, and leaves it partly filled, with S₂)", "on_the_relaxed_bare_face": "each element's outermost atom lies at a depth of 0.0 Å for S, 1.1 Å for Sn, 1.4 Å for Zn and 1.6 Å for Cu", "hse06_gap_eV": 1.33, "r2scan_rvv10_gap_without_spin_orbit_coupling_eV": 0.49, "spin_orbit_coupling_included": true, "bare_ionisation_energy_eV": 5.68, "bare_electron_affinity_eV": 4.35}, "film": {"formula": "LaBi", "space_group": "Fm-3m", "lattice_lengths_A": [6.63, 6.63, 6.63], "face": "(100)", "cells_in_the_ending": 1, "outer_planes_before_relaxing": "LaBi, LaBi at 3.3 Å", "on_the_relaxed_bare_face": "each element's outermost atom lies at a depth of 0.0 Å for Bi and 0.2 Å for La", "note": "The lattice lengths are the unstrained crystal's, and the bare levels the strained film's.", "bare_work_function_eV": 3.87}, "fit": "5 cells of LaBi(100) on 2 of Cu₂ZnSnS₄(100), with [031] along [001], in 116.2 Å² and 184 atoms; the film is strained by +2.9% and +2.7% in the plane and −0.6% along its normal", "values": {"electron_barrier_eV": 0.35, "hole_barrier_eV": 0.98, "work_of_separation_J_per_m2": 1.06, "shortest_distance_across_A": 2.67, "interface_dipole_eV": -0.84}, "standard_errors": {"electron_barrier_eV": 0.2, "hole_barrier_eV": 0.2, "interface_dipole_eV": 0.2}, "definitions": {"electron_barrier_eV": "The substrate's conduction edge less the Fermi level.", "hole_barrier_eV": "The Fermi level less the substrate's valence edge.", "work_of_separation_J_per_m2": "The energy to part the interface into two relaxed slabs, with the film still strained.", "shortest_distance_across_A": "The shortest distance between an atom of the substrate and one of the film.", "interface_dipole_eV": "How far joining raises the film's levels against the substrate's, from where a common vacuum level puts them.", "standard_errors": "Rough allowances for tied endings, a field in a slab, charge in r²SCAN's bands or a semimetal's gap on the k-mesh. They aren't statistical, and leave out the method's own error."}, "search": ["the learned potential PET-MAD, with D3's dispersion, relaxed 32 placings of 2 pairs of endings, and has a work of separation of 1.24 J/m² for this one", "Cu₂ZnSnS₄ ends, before relaxing and in one cell of its face, in S₂, Cu₂ZnSn at 1.4 Å, S₄ at 2.8 Å (the cut goes through a plane of S₄, and leaves it partly filled, with S₂)", "LaBi ends, before relaxing and in one cell of its face, in LaBi, LaBi at 3.3 Å"], "other_endings": ["in the same DFT with Cu₂ZnSnS₄ ending in another arrangement of the same planes, which ranks 0.29 J/m² behind: electron barrier 0.40 eV, hole barrier 0.93 eV, dipole −1.74 eV and work of separation 0.74 J/m², with a bare ionisation energy of 6.54 eV for Cu₂ZnSnS₄ and Bi–S nearest across (its joined cell's furthest atom, of S, moved 1.74 Å; less sure, for a rearranged joined cell and the start of a reaction or of mixing)"], "bonding": "shortest distance across 2.67 Å (Bi–Cu, the film's atom first); contacts within 1.17 times their covalent radii and 0.7 Å of both atoms' shortest: Bi–Cu 3.4 per nm² at 2.67–2.91 Å, La–S 6.9 per nm² at 2.74–3.26 Å, La–Cu 3.4 per nm² at 3.15–3.33 Å, La–Zn 0.9 per nm² at 3.31 Å, La–Sn 0.9 per nm² at 3.32 Å", "structure": {"cell_A": [[0.0, 10.769, 0.0], [-10.792, 0.0, 0.0], [0.0, 0.0, 50.4]], "symbols": "S S Cu Cu Zn Sn S S S S Cu Cu Zn Sn S S S S Cu Cu Zn Sn S S S S Cu Cu Zn Sn S S S S Cu Cu Zn Sn S S S S Cu Cu Zn Sn S S S S Cu Cu Zn Sn S S S S Cu Cu Zn Sn S S S S Cu Cu Zn Sn S S S S Cu Cu Zn Sn S S S S Cu Cu Zn Sn S S S S Cu Cu Zn Sn S S S S Cu Cu Zn Sn S S S S Cu Cu Zn Sn S S S S Cu Cu Zn Sn S S S S Cu Cu Zn Sn S S S S Cu Cu Zn Sn S S S S Cu Cu Zn Sn S S La Bi La Bi La Bi La Bi La Bi La Bi La Bi La Bi La Bi La Bi La Bi La Bi La Bi La Bi La Bi La Bi La Bi La Bi La Bi La Bi", "substrate_atoms": 144, "positions_from_the_learned_potential_A": [[-2.03, 6.27, 7.54], [-3.55, 4.8, 7.44], [-10.44, 10.39, 9.42], [-3.13, 3.33, 9.03], [-0.01, 5.52, 8.83], [-3.27, 8.34, 8.65], [-3.9, 1.41, 9.96], [-1.33, 4.08, 10.12], [-1.39, 9.3, 10.13], [-4.14, 6.74, 10.34], [-2.69, 5.37, 11.43], [-0.05, 8.12, 11.58], [-2.62, 10.75, 11.43], [-10.76, 2.68, 11.52], [-1.33, 6.67, 12.79], [-4.1, 9.52, 12.8], [-3.94, 4.08, 12.89], [-1.38, 1.29, 12.91], [0.0, 0.0, 14.19], [-2.7, 2.69, 14.19], [0.0, 5.38, 14.19], [-2.7, 8.08, 14.19], [-4.0, 1.3, 15.46], [-1.43, 4.08, 15.5], [-1.27, 9.47, 15.58], [-4.09, 6.68, 15.62], [-2.7, 5.38, 16.89], [0.0, 8.08, 16.89], [-2.7, 0.0, 16.89], [0.0, 2.69, 16.89], [-1.31, 6.68, 18.16], [-4.13, 9.47, 18.19], [-3.97, 4.08, 18.28], [-1.39, 1.3, 18.32], [0.0, 0.0, 19.59], [-2.7, 2.69, 19.59], [0.0, 5.38, 19.59], [-2.7, 8.08, 19.59], [-4.0, 1.3, 20.86], [-1.43, 4.08, 20.89], [-1.27, 9.47, 20.98], [-4.09, 6.68, 21.01], [-2.7, 5.38, 22.28], [0.0, 8.08, 22.28], [-2.7, 0.0, 22.28], [0.0, 2.69, 22.28], [-1.31, 6.68, 23.55], [-4.13, 9.47, 23.59], [-3.97, 4.08, 23.68], [-1.39, 1.3, 23.71], [-0.0, 0.0, 24.98], [-2.7, 2.69, 24.98], [0.0, 5.38, 24.98], [-2.7, 8.08, 24.98], [-4.0, 1.29, 26.24], [-1.47, 4.09, 26.26], [-1.26, 9.48, 26.37], [-4.14, 6.7, 26.41], [-2.85, 5.28, 27.67], [-10.72, 8.17, 27.74], [-2.73, 10.73, 27.66], [-0.05, 2.68, 27.63], [-1.4, 6.7, 28.7], [-4.13, 9.47, 28.98], [-3.98, 3.95, 29.16], [-1.38, 1.25, 29.1], [-4.9, 0.27, 30.44], [-2.7, 2.53, 30.5], [-5.67, 5.39, 29.97], [-2.28, 8.33, 30.32], [-1.04, 3.89, 31.6], [-4.1, 6.64, 31.11], [-7.42, 6.27, 7.54], [-8.95, 4.8, 7.44], [-5.05, 10.39, 9.42], [-8.53, 3.33, 9.03], [-5.4, 5.52, 8.83], [-8.67, 8.34, 8.65], [-9.29, 1.41, 9.96], [-6.72, 4.08, 10.12], [-6.78, 9.3, 10.13], [-9.54, 6.74, 10.34], [-8.09, 5.37, 11.43], [-5.45, 8.12, 11.58], [-8.02, 10.75, 11.43], [-5.36, 2.68, 11.52], [-6.73, 6.67, 12.79], [-9.5, 9.52, 12.8], [-9.33, 4.08, 12.89], [-6.78, 1.29, 12.91], [-5.4, 0.0, 14.19], [-8.09, 2.69, 14.19], [-5.4, 5.38, 14.19], [-8.09, 8.08, 14.19], [-9.4, 1.3, 15.46], [-6.82, 4.08, 15.5], [-6.67, 9.47, 15.58], [-9.49, 6.68, 15.62], [-8.09, 5.38, 16.89], [-5.4, 8.08, 16.89], [-8.09, 0.0, 16.89], [-5.4, 2.69, 16.89], [-6.7, 6.68, 18.16], [-9.52, 9.47, 18.19], [-9.36, 4.08, 18.28], [-6.79, 1.3, 18.32], [-5.4, 0.0, 19.59], [-8.09, 2.69, 19.59], [-5.4, 5.38, 19.59], [-8.09, 8.08, 19.59], [-9.4, 1.3, 20.86], [-6.82, 4.08, 20.89], [-6.67, 9.47, 20.98], [-9.49, 6.68, 21.01], [-8.09, 5.38, 22.28], [-5.4, 8.08, 22.28], [-8.09, 0.0, 22.28], [-5.4, 2.69, 22.28], [-6.7, 6.68, 23.55], [-9.52, 9.47, 23.59], [-9.36, 4.08, 23.68], [-6.79, 1.3, 23.71], [-5.4, 0.0, 24.98], [-8.09, 2.69, 24.98], [-5.4, 5.38, 24.98], [-8.09, 8.08, 24.98], [-9.37, 1.3, 26.27], [-6.79, 4.03, 26.31], [-6.69, 9.53, 26.37], [-9.53, 6.72, 26.38], [-8.18, 5.32, 27.54], [-5.42, 8.12, 27.66], [-8.09, 0.02, 27.75], [-5.41, 2.58, 27.73], [-6.91, 6.78, 28.73], [-9.42, 9.5, 29.09], [-9.41, 4.1, 28.99], [-6.76, 1.27, 29.4], [-10.34, 0.44, 30.17], [-8.3, 2.73, 30.4], [-0.14, 5.49, 30.12], [-7.7, 8.3, 30.56], [-7.01, 4.36, 31.59], [-9.77, 7.17, 31.44], [-8.35, 8.59, 42.8], [-9.43, 5.35, 42.96], [-0.79, 9.67, 39.7], [-8.35, 8.58, 39.62], [-8.35, 8.38, 36.35], [-0.74, 9.72, 36.31], [-0.41, 9.51, 32.79], [-7.93, 9.99, 33.48], [-4.04, 10.74, 42.8], [-5.11, 7.51, 42.96], [-7.27, 1.05, 39.7], [-4.04, 10.74, 39.62], [-3.86, 0.19, 36.31], [-7.23, 1.01, 36.11], [-6.42, 1.9, 32.66], [-3.39, 0.84, 32.61], [-6.2, 4.28, 42.8], [-7.27, 1.05, 42.96], [-9.43, 5.36, 39.7], [-6.19, 4.28, 39.62], [-6.22, 4.16, 36.5], [-9.53, 5.2, 36.45], [-9.62, 5.01, 33.12], [-6.4, 6.12, 34.04], [-1.88, 6.44, 42.8], [-2.95, 3.2, 42.96], [-5.11, 7.51, 39.7], [-1.88, 6.43, 39.62], [-1.84, 6.47, 36.53], [-5.08, 7.71, 36.36], [-4.75, 8.61, 32.9], [-1.77, 6.91, 33.55], [-10.51, 2.13, 42.8], [-0.79, 9.66, 42.96], [-2.95, 3.2, 39.7], [-10.51, 2.12, 39.62], [-10.52, 2.07, 36.35], [-2.95, 3.34, 36.26], [-3.5, 4.43, 32.83], [-9.79, 1.64, 32.48]], "relaxed_positions_A": [[-2.03, 6.27, 7.54], [-3.55, 4.8, 7.44], [-10.44, 10.39, 9.42], [-3.13, 3.33, 9.03], [-0.01, 5.52, 8.83], [-3.27, 8.34, 8.65], [-3.9, 1.41, 9.96], [-1.33, 4.08, 10.12], [-1.39, 9.3, 10.13], [-4.14, 6.74, 10.34], [-2.69, 5.37, 11.43], [-0.05, 8.12, 11.58], [-2.62, 10.75, 11.43], [-10.76, 2.68, 11.52], [-1.33, 6.67, 12.79], [-4.1, 9.52, 12.8], [-3.94, 4.08, 12.89], [-1.38, 1.29, 12.91], [0.0, 0.0, 14.19], [-2.7, 2.69, 14.19], [0.0, 5.38, 14.19], [-2.7, 8.08, 14.19], [-4.0, 1.3, 15.46], [-1.43, 4.08, 15.5], [-1.27, 9.47, 15.58], [-4.09, 6.68, 15.62], [-2.7, 5.38, 16.89], [0.0, 8.08, 16.89], [-2.7, 0.0, 16.89], [0.0, 2.69, 16.89], [-1.31, 6.68, 18.16], [-4.13, 9.47, 18.19], [-3.97, 4.08, 18.28], [-1.39, 1.3, 18.32], [0.0, 0.0, 19.59], [-2.7, 2.69, 19.59], [0.0, 5.38, 19.59], [-2.7, 8.08, 19.59], [-4.0, 1.3, 20.86], [-1.43, 4.08, 20.89], [-1.27, 9.47, 20.98], [-4.09, 6.68, 21.01], [-2.7, 5.38, 22.28], [0.0, 8.08, 22.28], [-2.7, 0.0, 22.28], [0.0, 2.69, 22.28], [-1.31, 6.68, 23.55], [-4.13, 9.47, 23.59], [-3.97, 4.08, 23.68], [-1.39, 1.3, 23.71], [0.0, 0.0, 24.98], [-2.7, 2.69, 24.98], [0.0, 5.38, 24.98], [-2.7, 8.08, 24.98], [-4.0, 1.28, 26.25], [-1.45, 4.08, 26.27], [-1.26, 9.48, 26.39], [-4.12, 6.7, 26.41], [-2.82, 5.3, 27.67], [-10.7, 8.18, 27.77], [-2.74, 10.72, 27.68], [-0.03, 2.67, 27.64], [-1.37, 6.69, 28.73], [-4.15, 9.48, 29.02], [-3.95, 3.94, 29.15], [-1.34, 1.23, 29.11], [-4.95, 0.31, 30.46], [-2.56, 2.61, 30.45], [-5.65, 5.38, 29.96], [-2.28, 8.33, 30.33], [-1.01, 3.9, 31.62], [-4.12, 6.65, 31.13], [-7.42, 6.27, 7.54], [-8.95, 4.8, 7.44], [-5.05, 10.39, 9.42], [-8.53, 3.33, 9.03], [-5.4, 5.52, 8.83], [-8.67, 8.34, 8.65], [-9.29, 1.41, 9.96], [-6.72, 4.08, 10.12], [-6.78, 9.3, 10.13], [-9.54, 6.74, 10.34], [-8.09, 5.37, 11.43], [-5.45, 8.12, 11.58], [-8.02, 10.75, 11.43], [-5.36, 2.68, 11.52], [-6.73, 6.67, 12.79], [-9.5, 9.52, 12.8], [-9.33, 4.08, 12.89], [-6.78, 1.29, 12.91], [-5.4, 0.0, 14.19], [-8.09, 2.69, 14.19], [-5.4, 5.38, 14.19], [-8.09, 8.08, 14.19], [-9.4, 1.3, 15.46], [-6.82, 4.08, 15.5], [-6.67, 9.47, 15.58], [-9.49, 6.68, 15.62], [-8.09, 5.38, 16.89], [-5.4, 8.08, 16.89], [-8.09, 0.0, 16.89], [-5.4, 2.69, 16.89], [-6.7, 6.68, 18.16], [-9.52, 9.47, 18.19], [-9.36, 4.08, 18.28], [-6.79, 1.3, 18.32], [-5.4, 0.0, 19.59], [-8.09, 2.69, 19.59], [-5.4, 5.38, 19.59], [-8.09, 8.08, 19.59], [-9.4, 1.3, 20.86], [-6.82, 4.08, 20.89], [-6.67, 9.47, 20.98], [-9.49, 6.68, 21.01], [-8.09, 5.38, 22.28], [-5.4, 8.08, 22.28], [-8.09, 0.0, 22.28], [-5.4, 2.69, 22.28], [-6.7, 6.68, 23.55], [-9.52, 9.47, 23.59], [-9.36, 4.08, 23.68], [-6.79, 1.3, 23.71], [-5.4, 0.0, 24.98], [-8.09, 2.69, 24.98], [-5.4, 5.38, 24.98], [-8.09, 8.08, 24.98], [-9.36, 1.29, 26.27], [-6.78, 4.01, 26.29], [-6.68, 9.51, 26.37], [-9.54, 6.73, 26.38], [-8.21, 5.29, 27.52], [-5.41, 8.12, 27.69], [-8.08, -0.0, 27.75], [-5.4, 2.59, 27.73], [-6.89, 6.71, 28.68], [-9.37, 9.49, 29.13], [-9.39, 4.07, 29.01], [-6.75, 1.28, 29.37], [-10.25, 0.48, 30.17], [-8.28, 2.69, 30.44], [-0.08, 5.51, 30.15], [-7.6, 8.25, 30.55], [-6.96, 4.31, 31.6], [-9.74, 7.19, 31.46], [-8.36, 8.7, 42.86], [-9.43, 5.47, 43.01], [-0.79, 9.78, 39.75], [-8.35, 8.7, 39.67], [-8.35, 8.62, 36.37], [-0.77, 9.83, 36.38], [-0.45, 9.52, 32.83], [-8.06, 10.0, 33.43], [-4.04, 10.85, 42.86], [-5.11, 7.62, 43.01], [-7.27, 1.16, 39.75], [-4.04, 10.85, 39.67], [-3.93, 0.25, 36.33], [-7.18, 1.21, 36.42], [-6.48, 1.93, 32.93], [-3.42, 0.87, 32.61], [-6.2, 4.39, 42.86], [-7.27, 1.16, 43.01], [-9.43, 5.47, 39.75], [-6.2, 4.39, 39.67], [-6.22, 4.27, 36.56], [-9.52, 5.33, 36.51], [-9.68, 5.09, 33.21], [-6.45, 6.09, 33.94], [-1.88, 6.55, 42.86], [-2.95, 3.31, 43.01], [-5.11, 7.62, 39.75], [-1.88, 6.54, 39.67], [-1.86, 6.57, 36.53], [-5.14, 7.76, 36.35], [-4.88, 8.64, 32.86], [-1.84, 6.93, 33.52], [-10.51, 2.24, 42.86], [-0.8, 9.77, 43.01], [-2.95, 3.32, 39.75], [-10.51, 2.23, 39.67], [-10.45, 2.14, 36.39], [-2.94, 3.4, 36.24], [-3.53, 4.43, 32.84], [-9.82, 1.69, 32.51]], "largest_force_eV_per_A": 0.07}, "notes_on_the_results": {"known_limit": "Against measurements of liquid metals on crystals with a gap, this method's works of separation did worse than predicting no change. They are those of ideal, clean faces, and can be many times the measured ones, above all on diamond, SiC and nitrides. Our DFT code often warns that a k-mesh, which is shifted off Γ, lacks the crystal's symmetry. For 107 bulk crystals with that warning, the HSE06 gaps were within 0.1 eV of VASP's. Its effect on the slabs is untested. ", "warnings": ["Cu₂ZnSnS₄'s bare levels, and so the dipole, are those of its partly filled plane, and may be far from a real surface's. So may the line-up, where the crystals hardly bond.", "LaBi has few states at its Fermi level, which its faces, strain or doping can therefore move, and it's calculated without spin–orbit coupling. On this k-mesh its slab shows a gap of 0.40 eV, within which that level is unsure, and the standard errors allow half of it.", "The joined cell has rearranged, moving an atom of Bi in LaBi by 1.9 Å, and another search could end elsewhere."]}, "run_times": ["structure search with the learned potential PET-MAD and D3 (184 atoms): 417 s on 16 vCPUs (Intel Xeon).", "r²SCAN+rVV10 potentials and edges of a bulk crystal in our DFT code (8 atoms): 14 s on 16 vCPUs (AMD EPYC).", "HSE06 band edges of a bulk crystal in our DFT code (8 atoms): 19 s on 16 vCPUs (AMD EPYC).", "r²SCAN+rVV10 relaxation of a slab in our DFT code, 5 runs (40 to 184 atoms): 83 to 1,377 s each on 16 vCPUs (Intel Xeon).", "r²SCAN+rVV10 single point of a slab in our DFT code, 4 runs (144 to 184 atoms): 199 to 492 s each on 60 vCPUs (AMD EPYC, Intel Xeon).", "r²SCAN+rVV10 single point of a slab in our DFT code (40 atoms): 41 s on 16 vCPUs (Intel Xeon)."]}